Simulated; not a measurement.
{"property": "nucleation of a metal on a surface: a small cluster, flat against heaped", "metal": "Ta", "atoms": 6, "substrate": "bare RuAl(110)", "series": ["Ta clusters on bare RuAl(110), by the number of atoms", "Clusters of 6 atoms on bare RuAl(110), by the metal", "Clusters of 6 Ta atoms, by the substrate"], "slab": "The slab was cut from the bulk crystal, with 4 atomic layers. The lowest 2 are held at the bulk's places. Its cell has 64 atoms. In r²SCAN+rVV10 this slab is slightly lower with weak magnetic moments, which may be an artefact of the functional.", "method": "Plane-wave PAW DFT, with a dipole correction, a 3×3 k-mesh and 0.15 eV of Gaussian smearing, from which the energies are extrapolated to none. PBEsol (cutoff 420 eV) chose the structures. r²SCAN+rVV10 (450 eV) and RPBE (420 eV) relaxed those again wherever they give a value, with no wider search. All are on r²SCAN+rVV10's lattice. In the DFT code each final energy had a search for lower electronic states with collinear spins, which doesn't try every magnetic order. There is no spin–orbit, zero-point or thermal term, and no vibrations were calculated. The free atom is in each method's lowest state, which needn't be the real atom's.", "search": "The learned potentials PET-MAD-S v1.6.0 and PET-OMat-S v1.0.0 (with D3) and a third one relaxed 490 random, grown and altered starts, and any that split or came within 4.3 Å of its periodic image was dropped. PBEsol at 420 eV on a 2×2 k-mesh shifted off Γ began to relax 23 of their low structures, and went on with 5, of which 3 had the full settings. A potential also chose some of the relaxations' steps, but every structure here ends on DFT's own forces (at most 0.06 eV/Å, or 0.08 in the other relaxed methods).", "definitions": "A cluster is heaped if an atom sits on top of others, or stands over 1.2 Å above one and clearly further from the slab, so an upright one counts. Any other is called flat, and can be tilted, puckered or even three-dimensional. Either may be a saddle. One under which a bond of the slab has parted counts apart, as reacted. Reactions, alloying and defects weren't searched for. But for their difference, the energies are of the lower of flat and heaped, and a positive binding is a gain.", "known_errors": "This method missed our own marks against measurements. In r²SCAN+rVV10, dimers' binding on metals had a median error of 47% (0.09 eV; always guessing the measured median gives 34%), too strong in 6 of 14, with the right sign in 10 of 11 changes over 0.1 eV. Lone atoms' binding, nearly all on metals, had a median error of 26% (0.53 eV; always guessing the measured median gives 15%), too strong in 21 of 26, with the right sign in 48 of 62 changes over 0.1 eV. Whether the flat cluster of six is the lower gave the observed wetting in 50 of 59 pairs, and wrongly said 'wets' in 9 and 'does not wet' in 0, while guessing that metals alone are wetted gets 50. No nitride, silica or passivated face was among these. A search of twice the effort from another seed, on 25 random pairs of this sort, ended over 0.1 eV lower for 8 of 129 structures and as much higher for 1 (by at most 1.2 eV, or 11% of that one's binding against free atoms). It found 6 forms that the first hadn't, and missed 3. With a denser mesh (and a metal one layer thicker) or a wider sheet, the binding per atom of 12 clusters of four against free atoms moved by at most 0.09 eV (2%). Heaped less flat moved by at most 0.11 eV (10% of its mean size), but for one case whose new search missed the lowest heap, by 2.0 eV.", "doubts": ["Some of these results are doubtful; see the notes after them."], "energies_eV": {"heaped less flat, for the whole cluster (positive if flat is lower)": {"PBEsol": 0.52, "r²SCAN+rVV10": 0.6, "RPBE": 0.27}, "binding per atom, against lone adatoms": {"PBEsol": -0.03, "r²SCAN+rVV10": 0.05, "RPBE": 0.02}, "binding of the last atom, against a lone adatom": {"PBEsol": -0.03, "r²SCAN+rVV10": 0.12, "RPBE": 0.13}, "energy per atom over the bulk metal": {"PBEsol": 0.71, "r²SCAN+rVV10": 0.72, "RPBE": 0.73}, "binding per atom, against free atoms": {"PBEsol": 8.22, "r²SCAN+rVV10": 7.59, "RPBE": 6.74}, "binding against two clusters, of 4 and 2 atoms": {"PBEsol": 0.79, "r²SCAN+rVV10": 0.98, "RPBE": 0.9}, "binding against two clusters, of 3 and 3 atoms": {"PBEsol": 0.71, "r²SCAN+rVV10": 0.76, "RPBE": 0.75}}, "agreement_on_the_sign": {"heaped less flat, for the whole cluster (positive if flat is lower)": "all 3 methods agree", "binding per atom, against lone adatoms": "too close to tell, as a value is within 0.04 eV of zero"}, "structures_in_PBEsol": {"surface_cell_ang": [[11.91, 0.0], [-5.95, 8.42]], "flat": {"shape": "planar", "raised_atoms": 0, "distances_between_neighbours_ang": [2.59, 2.62, 2.64, 2.69, 2.75, 2.86, 3.02, 3.33, 3.46], "each_atom's_nearest_in_the_slab_ang": ["Ru 2.39, Ru 2.49, Al 2.68", "Al 2.68, Ru 2.77, Al 2.89", "Ru 2.30, Ru 2.49", "Ru 2.47, Ru 2.53", "Ru 2.49, Al 2.68, Al 2.76", "Ru 2.35, Ru 2.47"], "heights_over_the_clean_slab's_highest_atom_but_H_ang": [1.98, 2.18, 1.88, 2.06, 2.06, 1.89], "largest_move_of_a_slab_atom_but_H_ang": 0.23, "bader_charge_e": 1.22, "atoms'_Hirshfeld_moments_muB": [0.0, 0.0, 0.0, 0.0, 0.0, 0.0], "moment_of_the_cell_muB": 0.0, "work_function_eV": 3.64, "binding_within_the_cluster_lifted_off_and_frozen_eV": 22.93, "binding_of_that_frozen_cluster_to_the_slab_eV": 26.38, "distance_to_its_periodic_image_ang": 4.8, "atoms_from_its_middle_ang": ["Ta 2.68 1.12 -0.02", "Ta 0.82 -0.71 0.17", "Ta 2.81 -2.34 -0.13", "Ta -0.63 1.50 0.05", "Ta -2.04 -0.86 0.05", "Ta -3.64 1.29 -0.12"], "nearest_slab_atoms_ang": ["Ru 4.07 -2.61 -2.03", "Ru -5.01 1.61 -2.00", "Ru 4.01 1.62 -1.94", "Ru -2.04 1.61 -1.97", "Ru 1.05 1.63 -1.84", "Ru 1.04 -2.57 -1.87", "Ru -1.90 -2.48 -1.85", "Al 2.54 -0.51 -2.15", "Al -3.58 -0.56 -2.12", "Al -0.46 -0.45 -2.17", "Al 2.46 -4.68 -1.96", "Al -0.45 3.72 -2.00", "Al 2.55 3.80 -1.93"]}, "heaped": {"shape": "three-dimensional", "raised_atoms": 1, "distances_between_neighbours_ang": [2.65, 2.67, 2.68, 2.73, 2.73, 2.76, 2.76, 2.81, 2.93, 2.93], "each_atom's_nearest_in_the_slab_ang": ["Ru 2.41, Ru 2.49", "Al 2.73, Al 2.75, Ru 2.86, Ru 2.86", "Ru 2.41, Ru 2.49", "Ru 2.49, Ru 2.55, Al 2.60", "Ru 2.49, Ru 2.55, Al 2.60", "Al 3.20"], "heights_over_the_clean_slab's_highest_atom_but_H_ang": [2.0, 2.17, 2.0, 1.94, 1.94, 3.24], "largest_move_of_a_slab_atom_but_H_ang": 0.25, "bader_charge_e": 1.31, "atoms'_Hirshfeld_moments_muB": [0.0, 0.0, 0.0, 0.0, 0.0, 0.0], "moment_of_the_cell_muB": 0.0, "work_function_eV": 3.65, "binding_within_the_cluster_lifted_off_and_frozen_eV": 27.01, "binding_of_that_frozen_cluster_to_the_slab_eV": 21.79, "distance_to_its_periodic_image_ang": 5.7, "atoms_from_its_middle_ang": ["Ta 0.81 -2.22 -0.22", "Ta 2.40 0.00 -0.04", "Ta 0.81 2.22 -0.22", "Ta -2.00 1.41 -0.28", "Ta -2.00 -1.41 -0.28", "Ta -0.02 0.00 1.02"], "nearest_slab_atoms_ang": ["Ru 2.32 2.01 -2.08", "Ru 2.32 -2.00 -2.08", "Ru -0.67 2.23 -2.22", "Ru -0.67 -2.23 -2.22", "Ru -3.60 -2.09 -2.14", "Ru -3.60 2.09 -2.14", "Al -2.16 0.00 -2.46", "Al 0.63 0.00 -2.11", "Al 3.95 0.00 -2.31", "Al 0.89 4.30 -2.23", "Al 0.89 -4.30 -2.23"]}}, "lone_adatom": {"binding_against_the_free_atom_eV": {"PBEsol": 8.25, "r²SCAN+rVV10": 7.54, "RPBE": 6.72}, "in_PBEsol": {"each_atom's_nearest_in_the_slab_ang": ["Ru 2.29, Ru 2.29"], "heights_over_the_clean_slab's_highest_atom_but_H_ang": [1.73], "largest_move_of_a_slab_atom_but_H_ang": 0.1, "bader_charge_e": 0.29, "atoms'_Hirshfeld_moments_muB": [0.0], "moment_of_the_cell_muB": 0.0, "work_function_eV": 4.07}}, "free_atom's_unpaired_electrons": {"PBEsol": 3.0, "r²SCAN+rVV10": 3.0, "RPBE": 3.0}, "bulk_metal_cohesive_energy_eV": {"PBEsol": 8.93, "r²SCAN+rVV10": 8.31, "RPBE": 7.48}, "clean_slab_in_PBEsol": {"work_function_eV": 4.78}, "other_runs": "Those of the lone adatom, the clean slab and the other references are in this pair's record of two atoms, and each smaller cluster's in its own.", "notes_on_the_results": {"doubts": ["The program questioned the state or energy of the clean slab in r²SCAN+rVV10 (lower_energy_magnetic_state).", "The clean slab is magnetic in r²SCAN+rVV10, which may be an artefact, and the energies there include whatever of that magnetism the metal quenches."]}, "run_times": ["relaxations with a learned potential, and not DFT, 5 runs (70 atoms): 1 to 20 s each on one shared H100.", "search for a cluster's structures on the learned potential PET-MAD-S v1.6.0 (70 atoms): 482 s on 8 vCPUs (AMD EPYC).", "search for a cluster's structures on the learned potential PET-OMat-S v1.0.0 (70 atoms): 415 s on 8 vCPUs (AMD EPYC).", "PBEsol points of a first look at a cluster, in the DFT code, 13 runs (70 atoms): 10 to 13 s each on one H100.", "PBEsol points of a first look at a cluster (first steps chosen on PET-MAD-S v1.6.0, corrected to them), in the DFT code, 6 runs (70 atoms): 18 to 36 s each on one H100.", "PBEsol points of a first look at a cluster (first steps chosen on PET-OMat-S v1.0.0, corrected to them), in the DFT code, 4 runs (70 atoms): 15 to 19 s each on one H100.", "PBEsol points that relax a cluster (first steps chosen on PET-MAD-S v1.6.0, corrected to them), in the DFT code, 2 runs (70 atoms): 17 to 26 s each on one H100.", "PBEsol points that relax a cluster, with the search for lower states (first steps chosen on PET-OMat-S v1.0.0, corrected to them), in the DFT code (70 atoms): 30 s on one H100.", "PBEsol points that relax a cluster, with the search for lower states (first steps chosen on PET-MAD-S v1.6.0, corrected to them), in the DFT code (70 atoms): 52 s on one H100.", "PBEsol points that relax a cluster, with the search for lower states, in the DFT code (70 atoms): 30 s on one H100.", "r²SCAN+rVV10 points that relax a cluster, with the search for lower states (first steps chosen on PET-OMat-S v1.0.0, corrected to them), in the DFT code (70 atoms): 68 s on one H100.", "RPBE points that relax a cluster, with the search for lower states (first steps chosen on PET-OMat-S v1.0.0, corrected to them), in the DFT code (70 atoms): 35 s on one H100.", "PBEsol single points of a cluster lifted off its slab, with the search for lower states, in the DFT code, 2 runs (6 atoms): 13 s each on one H100.", "r²SCAN+rVV10 points that relax a cluster, with the search for lower states (first steps chosen on PET-MAD-S v1.6.0, corrected to them), in the DFT code (70 atoms): 79 s on one H100.", "RPBE points that relax a cluster, with the search for lower states (first steps chosen on PET-MAD-S v1.6.0, corrected to them), in the DFT code (70 atoms): 29 s on one H100."]}